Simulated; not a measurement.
{"stack_from_the_bottom_up": "RuAl(110) | Al-terminated CuAl2(110)", "subject": "The electrical resistance and the adhesion of a clean, sharp join of two conductors, as at the floor of a via in a chip's wiring.", "series": ["Sharp joins with RuAl(110) (what changes is the other conductor, and with it the match of the lattices)", "Sharp joins with Al-terminated CuAl2(110) (what changes is the other conductor, and with it the match of the lattices)"], "method": "A search on learned potentials, and then plane-wave PAW DFT.", "no_result": "In none of 360 trials on learned potentials did the stack keep its crystals whole and unmixed.", "run_times": ["r²SCAN relaxation of a bulk crystal, in the DFT code, 2 runs (2 to 6 atoms): 8 s each on 16 vCPUs (AMD EPYC).", "r²SCAN relaxation of the bulk crystals on their common plane lattice, in the DFT code (6 atoms): 39 s on 16 vCPUs (AMD EPYC).", "search for the stack's forms with the learned potentials PET-MAD-XS and PET-MAD, 2 runs (160 atoms): 472 to 477 s each on 16 vCPUs (AMD EPYC, Intel Xeon)."]}